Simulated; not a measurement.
{"property": "segregation of a dopant, solute or vacancy to a planar fault", "host": "SiC", "host_structure": "4H", "fault": "triple Shockley stacking fault (5,3) on (0 0 0 1)", "guest": "Ge on a site of C, neutral", "series": ["Guests on sites of C at the triple Shockley stacking fault (5,3) on (0 0 0 1) in 4H-SiC"], "definition": "A segregation energy is that of the cell with the guest at a site, less that with it at the reference, 13.5 Å from the fault's middle. A negative one means that the fault binds the guest. The fault's numbers are Zhdanov's, counted towards the Si face. The record is for this charge alone, which needn't be the stable one. The perfect crystal has two unlike sites, and the reference is the lower, which is cubic. Far from the fault the hexagonal one lies 0.011 eV higher in r²SCAN, and that much of such a site's energy isn't the fault's doing.", "method": "r²SCAN in VASP 6.6.1, with plane waves and PAW, in a fixed periodic cell of 288 sites, in which the faults lie 30 Å apart and the guest 10.7 Å from its images. The learned potential PET-MAD, which knows no charge, relaxed 24 starts, with the guest or its neighbours pushed off each site. r²SCAN relaxed every atom, from each ideal site, shaken and without symmetry. It took the PAW files C, Si and Ge_d, and our own optimiser moved the atoms. Any Bader charges are critic2's, on VASP's grid, and any moments are within the PAW spheres. The plane waves had a cutoff of 500 eV, with Gaussian smearing of 0.01 eV, and energies are taken to zero width. The k-mesh was 2×2×1, shifted off Γ. Each final structure was run with and without spin, unless it had closed shells and a gap of over 0.4 eV, and the lower state kept. HSE06 and PBEsol repeated the main sites as single points on r²SCAN's structures, at 500 and 500 eV. The structures were scaled by 1.001 for PBEsol, which brings the pure host to that functional's own volume. HSE06 began from r²SCAN's spin, at the one k-point (¼, ¼, ¼) and with a coarser grid for the orbitals, and its energies add r²SCAN's change from those to its own mesh and grid. There is no spin–orbit coupling, and no vibration or temperature. Neighbours are listed out to 2.30 Å, or to 1.22 times the nearest one's distance if that is more. The clean fault's and the perfect crystal's values are from smaller cells, with their own meshes and cutoffs.", "known_errors": "No segregation energy has been checked against a measurement. Wider or longer cells moved ten guests' energies by 0.003 eV (3%) on average, and at most by 0.019. A search with about three times the starts, and harder shakes, changed one of 32 cases drawn at random by over 0.01 eV: an interstitial H, by 0.08. None of those guests had a lone pair. Any checks and tests that are quoted were made in another program, our DFT code, on like cells. On 33 cases in semiconductors, the two programs' segregation energies differed on average by 0.005 eV (2%) in r²SCAN and 0.004 (2%) in HSE06, and at most by 0.04 of 1.5 eV.", "segregation_energy_on_the_site_nearest_the_fault's_middle_eV": {"r2SCAN": 0.007, "HSE06": 0.007, "PBEsol": 0.007}, "agreement": "Every method is within 0.01 of zero.", "lowest_site_near_the_fault": {"height_ang": 3.46, "segregation_energy_eV": {"r2SCAN": 0.001, "HSE06": 0.001, "PBEsol": -0.002}}, "sites": [{"height_ang": 0.94, "segregation_energy_eV": {"r2SCAN": 0.007, "HSE06": 0.007, "PBEsol": 0.007}, "r2SCAN": {"without_the_guest": {"stacking": "cubic", "neighbours_ang": "4 Si at 1.885"}, "neighbours_ang": "4 Si at 2.163", "move_off_the_site_ang": 0.02, "bader_charge_e": -1.9, "gap_on_a_mesh_that_misses_the_band_edges_eV": 2.04}}, {"height_ang": -1.58, "segregation_energy_eV": {"r2SCAN": 0.03, "HSE06": 0.025, "PBEsol": 0.034}, "r2SCAN": {"without_the_guest": {"stacking": "cubic", "neighbours_ang": "3 Si at 1.883, 1 Si at 1.888"}, "neighbours_ang": "3 Si at 2.159, 1 Si at 2.166", "move_off_the_site_ang": 0.01, "bader_charge_e": -1.9, "gap_on_a_mesh_that_misses_the_band_edges_eV": 2.0}}, {"height_ang": 3.46, "segregation_energy_eV": {"r2SCAN": 0.001, "HSE06": 0.001, "PBEsol": -0.002}, "r2SCAN": {"without_the_guest": {"stacking": "hexagonal", "neighbours_ang": "3 Si at 1.883, 1 Si at 1.893"}, "neighbours_ang": "3 Si at 2.159, 1 Si at 2.178", "move_off_the_site_ang": 0.0, "bader_charge_e": -1.9, "gap_on_a_mesh_that_misses_the_band_edges_eV": 2.06}}, {"height_ang": -4.09, "segregation_energy_eV": {"r2SCAN": 0.027}, "r2SCAN": {"without_the_guest": {"stacking": "cubic", "neighbours_ang": "3 Si at 1.883, 1 Si at 1.888"}, "neighbours_ang": "3 Si at 2.159, 1 Si at 2.166", "move_off_the_site_ang": 0.01, "bader_charge_e": -1.9, "gap_on_a_mesh_that_misses_the_band_edges_eV": 1.97}}, {"height_ang": 13.52, "role": "the reference", "stands_at_eV": 0.0, "r2SCAN": {"without_the_guest": {"stacking": "cubic", "neighbours_ang": "4 Si at 1.885"}, "neighbours_ang": "4 Si at 2.163", "move_off_the_site_ang": 0.02, "bader_charge_e": -1.9, "gap_on_a_mesh_that_misses_the_band_edges_eV": 2.03}}, {"height_ang": -14.15, "segregation_energy_eV": {"r2SCAN": 0.011}, "r2SCAN": {"without_the_guest": {"stacking": "hexagonal", "neighbours_ang": "3 Si at 1.883, 1 Si at 1.892"}, "neighbours_ang": "3 Si at 2.159, 1 Si at 2.176", "move_off_the_site_ang": 0.0, "bader_charge_e": -1.9, "gap_on_a_mesh_that_misses_the_band_edges_eV": 2.01}}], "relaxation_volume_at_the_reference_from_the_cell's_pressure_r2SCAN_ang3": 16.6, "clean_fault_r2SCAN": {"energy_mJ_per_m2": -3.8, "expansion_along_the_normal_ang": -0.014, "volume_for_each_site_ang3": 10.31}, "perfect_crystal_r2SCAN": {"space_group": "P6_3mc (186)", "unstrained_cell_to_which_the_indices_refer": {"a_ang": 3.076, "b_ang": 3.076, "c_ang": 10.071, "alpha": 90.0, "beta": 90.0, "gamma": 120.0}, "bulk_modulus_at_fixed_shape_and_sites_GPa": 228, "unstrained_gap_on_its_own_denser_mesh_eV": 2.61}, "structures_r2SCAN": {"about": "The atoms are those nearest the guest, in Å from it, with z along the fault's normal.", "cell_ang": [[9.228, -5.328, 0.0], [0.0, 10.655, 0.0], [-1.538, -0.888, 30.199]], "at_a_height_of_0.94_ang": ["Ge 0.000 0.000 0.000", "Si 0.001 0.000 -2.162", "Si -1.759 1.015 0.744", "Si 0.000 -2.031 0.744", "Si 1.759 1.015 0.744", "C -3.152 0.001 0.021", "C -1.577 2.729 0.021", "C 1.578 2.729 0.021", "C 3.153 0.002 0.021", "C -1.575 -2.731 0.021", "C 1.575 -2.731 0.021", "C -1.578 -0.911 -2.575", "C 0.001 1.824 -2.575", "C 1.580 -0.911 -2.575", "Si -0.001 0.000 3.157", "C 1.580 0.912 2.611", "C -1.581 0.912 2.612", "C 0.000 -1.825 2.611"], "at_the_reference": ["Ge 0.000 0.000 0.000", "Si -0.001 -0.001 -2.163", "Si -1.757 1.014 0.749", "Si 0.000 -2.029 0.749", "Si 1.757 1.014 0.749", "C -0.001 1.822 -2.566", "C 1.578 -0.912 -2.566", "C -1.579 -0.912 -2.566", "C 1.578 2.728 0.025", "C 3.152 0.002 0.025", "C 1.574 -2.731 0.026", "C -1.578 2.729 0.026", "C -1.574 -2.731 0.026", "C -3.152 0.002 0.026", "Si 0.001 0.000 3.163", "C -1.579 0.912 2.617", "C 0.001 -1.824 2.616", "C 1.581 0.912 2.617"]}, "run_times": ["r²SCAN relaxation of the perfect crystal, in VASP (8 atoms): 614 s on 16 vCPUs (AMD EPYC).", "r²SCAN relaxation of a fault, with single points of it and of the perfect crystal, in VASP (24 atoms): 585 s on 32 vCPUs (AMD EPYC).", "a search of a guest's sites and forms on the learned potential PET-MAD (288 atoms): 249 s on 16 vCPUs (AMD EPYC).", "r²SCAN runs of the wide cell without a guest, in VASP, 2 runs (288 atoms): 1,185 to 6,563 s each on 32 vCPUs (AMD EPYC).", "r²SCAN relaxation and single point of a guest at one site, in VASP, 6 runs (288 atoms): 3,927 to 6,440 s each on 32 vCPUs (AMD EPYC).", "HSE06 single points on r²SCAN's structures, in VASP, 4 runs (288 atoms): 2,110 to 3,492 s each on 32 vCPUs (AMD EPYC).", "PBEsol search for the perfect crystal's volume, in VASP (8 atoms): 41 s on 16 vCPUs (AMD EPYC).", "PBEsol single points on r²SCAN's structures, in VASP, 4 runs (288 atoms): 392 to 477 s each on 32 vCPUs (AMD EPYC)."]}